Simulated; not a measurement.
{"property": "wetting of a surface by a metal: the energies of its first pseudomorphic layers", "metal": "Pd", "substrate": "bare cubic TaN(100)", "series": ["Whole layers on bare cubic TaN(100), by the metal", "Whole layers of Pd, by the substrate"], "slab": "The slab was cut from the bulk crystal, with 3 atomic layers. The lowest is held at the bulk's places. Its cell has 6 atoms. Real cubic TaN has vacancies. A wider cell of this perfect, thin slab distorts, and gains about 0.17 eV for each top Ta, which this cell can't. It's soft, so the methods can differ widely on it. ", "method": "Plane-wave PAW DFT, with a dipole correction, a 15×15 k-mesh and 0.15 eV of Gaussian smearing, from which the energies are extrapolated to none. r²SCAN+rVV10 (cutoff 510 eV) chose the structures. PBEsol (510 eV), rev-vdW-DF2 (510 eV) and RPBE (510 eV) relaxed those again wherever they give a value, with no wider search. All are on r²SCAN+rVV10's lattice. In the DFT code each final energy had a search for lower electronic states with collinear spins, which doesn't try every magnetic order. There is no spin–orbit, zero-point or thermal term, and no vibrations were calculated. The free atom is in each method's lowest state, which needn't be the real atom's.", "search": "Each layer has one atom in the face's smallest cell. It was relaxed from several symmetric places on each of the lowest stacks so far. Each method then relaxed the best again from a shifted start with no symmetry, while the other places may be saddles. Each unslid stack that led in a method was also begun with the slab's free planes slid, with and without the buckling that goes with that, and the other methods also began from the lowest unslid stack. The face's smallest cell allows nothing with a longer period, such as a slightly denser or looser layer, a dislocation, a ripple, or an alloy or antiferromagnetic order within a layer, any of which could lie lower. The clean face is unreconstructed too, which favours wetting where the real one reconstructs.", "definitions": "A layer's energy is the best stack's with it less the best without it, for each atom, over the unstrained bulk metal. If the first is negative, a whole layer is lower than large islands on this bare surface, so the metal wets it in equilibrium. If it's positive, this pseudomorphic layer alone doesn't wet.", "known_errors": "This method missed our own mark against measurements. In r²SCAN+rVV10 the first layer's sign gave the observed growth in 29 of 35 pairs, and wrongly said 'wets' in 1 and 'does not wet' in 5, while guessing that metals alone are wetted gets 29. Most of the latter misses are cobalt's. Real growth needn't be in equilibrium, and no nitride or carbide was among those pairs. On twelve of their own faces, metals' layers, which should be zero, were within 0.04 eV of it (about 1% of their cohesive energies). The smallest cell can hold a layer that isn't stable. ", "doubts": ["Bulk Pd is magnetic in r²SCAN+rVV10 and RPBE, which the real metal isn't.", "Some of these results are doubtful; see the notes after them."], "layers'_energies_over_the_bulk_metal_eV": {"layer 1": {"r²SCAN+rVV10": 0.14, "PBEsol": 0.33, "rev-vdW-DF2": 0.12, "RPBE": -0.08}, "layer 2": {"r²SCAN+rVV10": -0.14, "PBEsol": -0.02, "rev-vdW-DF2": -0.08, "RPBE": -0.12}, "layer 3": {"r²SCAN+rVV10": 0.17, "PBEsol": 0.14, "rev-vdW-DF2": 0.15, "RPBE": 0.15}}, "agreement_on_the_sign": {"layer 1": "the methods disagree", "layer 2": "too close to tell, as a value is within 0.04 eV of zero", "layer 3": "all 4 methods agree"}, "first_layer's_change_of_the_surface_energy_J_per_m2": {"r²SCAN+rVV10": 0.24, "PBEsol": 0.55, "rev-vdW-DF2": 0.19, "RPBE": -0.12}, "first_layer's_binding_against_free_atoms_eV": {"r²SCAN+rVV10": 4.3, "PBEsol": 4.11, "rev-vdW-DF2": 3.91, "RPBE": 3.17}, "free_atom's_unpaired_electrons": {"r²SCAN+rVV10": 0.0, "PBEsol": 0.0, "rev-vdW-DF2": 0.0, "RPBE": 0.0}, "bulk_metal_cohesive_energy_eV": {"r²SCAN+rVV10": 4.44, "PBEsol": 4.44, "rev-vdW-DF2": 4.02, "RPBE": 3.09}, "in_r²SCAN+rVV10": {"surface_cell_ang": [[3.102, 0.0], [0.0, 3.102]], "bulk_metal": "fcc, with a = 3.890 Å", "principal_strains_of_the_layers_percent": {"against its own fcc (100)": [12.8, 12.8], "against bcc (100) at the same volume per atom": [0.5, 0.5]}, "clean_slab": {"work_function_eV": 3.38}, "with 1 layer": {"neighbours_beneath_from_the_first_layer_up": ["1 N at 2.39 Å and 1 Ta at 2.73 Å"], "bader_charges_from_the_first_layer_up_e": [-0.41], "Hirshfeld_moments_from_the_first_layer_up_muB": [0.0], "top_layer's_d_band_centre_within_-10_to_8_eV_of_the_Fermi_level_eV": -2.3, "work_function_eV": 5.1, "atoms_ang": ["Ta 0.000 0.000 2.000", "N 1.551 1.551 2.000", "N 0.392 0.392 4.519", "Ta 1.926 1.926 4.155", "Ta 0.338 0.338 6.809", "N 1.942 1.942 6.307", "Pd 1.741 1.741 8.679"]}, "with 2 layers": {"neighbours_beneath_from_the_first_layer_up": ["1 N at 2.17 Å, and straight above N at a depth of 2.17 Å", "1 Pd at 2.73 Å, 2 Pd at 2.74 Å and 1 Pd at 2.75 Å, and straight above Ta at a depth of 3.43 Å"], "bader_charges_from_the_first_layer_up_e": [-0.28, -0.12], "Hirshfeld_moments_from_the_first_layer_up_muB": [0.0, 0.0], "top_layer's_d_band_centre_within_-10_to_8_eV_of_the_Fermi_level_eV": -1.37, "work_function_eV": 5.0, "atoms_ang": ["Ta 0.000 0.000 2.000", "N 1.551 1.551 2.000", "N 0.412 0.412 4.721", "Ta 1.959 1.959 4.213", "Ta 0.387 0.387 6.852", "N 1.950 1.950 6.468", "Pd 1.920 1.920 8.640", "Pd 3.480 3.480 10.279"]}, "with 3 layers": {"neighbours_beneath_from_the_first_layer_up": ["1 N at 2.16 Å, and straight above N at a depth of 2.16 Å", "4 Pd at 2.73 Å, and straight above Ta at a depth of 3.43 Å", "4 Pd at 2.66 Å, and straight above Pd at a depth of 3.13 Å"], "bader_charges_from_the_first_layer_up_e": [-0.27, -0.06, -0.03], "Hirshfeld_moments_from_the_first_layer_up_muB": [0.0, 0.0, 0.0], "top_layer's_d_band_centre_within_-10_to_8_eV_of_the_Fermi_level_eV": -1.53, "work_function_eV": 4.78, "atoms_ang": ["Ta 0.000 0.000 2.000", "N 1.551 1.551 2.000", "N 0.393 0.393 4.724", "Ta 1.947 1.947 4.203", "Ta 0.371 0.371 6.841", "N 1.930 1.930 6.486", "Pd 1.916 1.916 8.642", "Pd 3.469 3.469 10.269", "Pd 5.022 5.022 11.776"]}}, "notes_on_the_results": {"doubts": ["With the stack of 1, a layer moved from r²SCAN+rVV10's structure by 0.5 Å in PBEsol, 0.5 Å in rev-vdW-DF2 and 0.5 Å in RPBE, so that energy is of another structure, which also affects any that is counted from it.", "Under the stack of 1 an atom of the substrate moved by 0.7 Å in r²SCAN+rVV10, 0.6 Å in PBEsol, 0.7 Å in rev-vdW-DF2 and 0.7 Å in RPBE, so the energy there includes a change of the substrate itself.", "Under the stack of 2 an atom of the substrate moved by 0.8 Å in r²SCAN+rVV10, 0.8 Å in PBEsol, 0.8 Å in rev-vdW-DF2 and 0.8 Å in RPBE, so the energy there includes a change of the substrate itself.", "Under the stack of 3 an atom of the substrate moved by 0.8 Å in r²SCAN+rVV10, 0.7 Å in PBEsol, 0.8 Å in rev-vdW-DF2 and 0.8 Å in RPBE, so the energy there includes a change of the substrate itself."]}, "run_times": ["r²SCAN+rVV10 relaxation of a clean slab (6 atoms): 105 s on 16 vCPUs (AMD EPYC).", "r²SCAN+rVV10 relaxation of whole layers, with the search for lower states, in the DFT code, 20 runs (7 to 9 atoms): 102 to 640 s each on 8 vCPUs (AMD EPYC, Intel Xeon).", "r²SCAN+rVV10 relaxation of whole layers from a shifted start, with no symmetry, in the DFT code, 7 runs (7 to 9 atoms): 48 to 231 s each on 8 vCPUs (AMD EPYC, Intel Xeon).", "PBEsol relaxation of a clean slab, 2 runs (6 atoms): 7 to 44 s each on 16 vCPUs (AMD EPYC).", "PBEsol relaxation of whole layers, with the search for lower states, in the DFT code, 14 runs (7 to 9 atoms): 39 to 204 s each on 8 vCPUs (AMD EPYC, Intel Xeon).", "PBEsol relaxation of whole layers from a shifted start, with no symmetry, in the DFT code, 6 runs (7 to 9 atoms): 34 to 117 s each on 8 vCPUs (AMD EPYC, Intel Xeon).", "rev-vdW-DF2 relaxation of a clean slab, 2 runs (6 atoms): 9 to 40 s each on 16 vCPUs (AMD EPYC).", "rev-vdW-DF2 relaxation of whole layers, with the search for lower states, in the DFT code, 14 runs (7 to 9 atoms): 47 to 287 s each on 8 vCPUs (AMD EPYC, Intel Xeon).", "rev-vdW-DF2 relaxation of whole layers from a shifted start, with no symmetry, in the DFT code, 6 runs (7 to 9 atoms): 41 to 137 s each on 8 vCPUs (AMD EPYC, Intel Xeon).", "RPBE relaxation of a clean slab, 2 runs (6 atoms): 10 to 50 s each on 16 vCPUs (AMD EPYC).", "RPBE relaxation of whole layers, with the search for lower states, in the DFT code, 12 runs (7 to 9 atoms): 41 to 236 s each on 8 vCPUs (AMD EPYC, Intel Xeon).", "RPBE relaxation of whole layers from a shifted start, with no symmetry, in the DFT code, 6 runs (7 to 9 atoms): 34 to 103 s each on 8 vCPUs (AMD EPYC, Intel Xeon).", "r²SCAN+rVV10 single point of a clean slab, with the search for lower states, in the DFT code (6 atoms): 117 s on 16 vCPUs (AMD EPYC).", "r²SCAN+rVV10 states of a free atom in the DFT code (1 atoms): 108 s on 8 vCPUs (AMD EPYC).", "r²SCAN+rVV10 relaxation of a bulk metal in the DFT code (1 atoms): 13 s on 8 vCPUs (AMD EPYC).", "PBEsol single point of a clean slab, with the search for lower states, in the DFT code (6 atoms): 31 s on 16 vCPUs (AMD EPYC).", "PBEsol states of a free atom in the DFT code (1 atoms): 21 s on 8 vCPUs (AMD EPYC).", "PBEsol relaxation of a bulk metal in the DFT code (1 atoms): 9 s on 8 vCPUs (AMD EPYC).", "rev-vdW-DF2 single point of a clean slab, with the search for lower states, in the DFT code (6 atoms): 46 s on 16 vCPUs (AMD EPYC).", "rev-vdW-DF2 states of a free atom in the DFT code (1 atoms): 38 s on 8 vCPUs (AMD EPYC).", "rev-vdW-DF2 relaxation of a bulk metal in the DFT code (1 atoms): 10 s on 8 vCPUs (AMD EPYC).", "RPBE single point of a clean slab, with the search for lower states, in the DFT code (6 atoms): 33 s on 16 vCPUs (AMD EPYC).", "RPBE states of a free atom in the DFT code (1 atoms): 17 s on 8 vCPUs (AMD EPYC).", "RPBE relaxation of a bulk metal in the DFT code (1 atoms): 14 s on 8 vCPUs (AMD EPYC)."]}